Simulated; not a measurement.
{"film": "amorphous InGaZnO₄", "defect": "one H in an oxygen vacancy", "series": "Single H atoms in oxygen vacancies in amorphous InGaZnO₄, from site to site", "method": "Plane-wave PAW DFT in our DFT code, at the one k-point (¼, ¼, ¼) and at the film's own fixed lattice. r²SCAN found the structures, with the middle of a smooth cutoff at 330 eV in the searches and then at 540 eV. HSE06, DD-PBE0 and HISS are single points at those structures, at 510 eV. DD-PBE0 has 1/ε∞ = 0.276 of exact exchange, by the film's calculated ε∞, and HISS is a double range-separated hybrid. An even number of electrons was relaxed without spin, and then tested for a lower magnetic state in r²SCAN, but in the hybrids only at saddles with a narrow gap. \"HSE06, relaxed\" is no single point, but has each structure converged again in HSE06. At each charge DFT relaxed starting structures about the site, and for a full shell that stayed there a learned potential proposed more. The lowest form at the site was taken, which needn't be the lowest in the cell. Where hops were searched, it then settled, step by step, into any lower minimum that it reaches with its electrons kept, either over less than 0.2 eV or, if that minimum is no hop away, by a way no higher than its lowest hop. Values are for the settled form unless they say otherwise. Only forms with the H on metal were searched, and a hydroxyl beside trapped electrons may lie lower. Further electrons count as the defect's if a metal within 4.2 Å of the H has a good share of them, so their trap may be a new bond beside it. Some starts at −1 moved metals or an O by 1 to 3 Å to make room for one, and how fast such a form arises is unknown. The learned potential followed up only the first round of those starts, and only where that gave a new or lower form. A hop moves an O or H by over 1.5 Å to another site, or changes what an H is bonded to. It keeps any trapped electrons at every minimum and saddle on its way, and in r²SCAN has a barrier back of at least 0.15 eV. Its barrier is r²SCAN's highest saddle over the start, with no zero-point energy or correction for images. Where it has several, those within 0.1 eV of that one were tested too, and some lower ones, as where its prefactor is large. Its rate adds the waiting time over any of them that lengthens the wait by a quarter or more in some method. An untested one may still be the slowest. A rate is along that one way, and counts no time in any minimum but the start. A hop's end may fall further. A single hop may be undone, so these aren't the activation energies of diffusion. Climbing-image nudged elastic bands (NEBs) ran towards the likeliest neighbouring minima. A saddle was sought at each hump, and any that converged was relaxed down both sides, until saddles, or NEBs with no hump, joined the two ends, or a few rounds had run. The lowest hops found are given, with each sort of end in turn. Rates are from harmonic transition-state theory with quantum modes and no thermal expansion, times Skodje and Truhlar's tunnelling factor for a parabolic barrier. A prefactor is one saddle's rate divided by exp(−barrier/kT), so it includes the zero-point energy, which the barrier leaves out. Every method's rate has r²SCAN's prefactor, in which any other mode within 15 cm⁻¹ of zero counts as 15. The modes are the whole cell's, at the lower cutoff. Structures and charges are r²SCAN's. In, Ga and Zn count as bonded to O within 2.65, 2.35 and 2.5 Å, and to H within 2.45, 2.2 and 2.25. A bond to O is broken or made if it passes that by 0.15 Å on both sides. Coordinates are in Å from the O, the vacant site, the H or the middle of two H.", "film's_making": "The film is modelled by 8 cubic, periodic and stoichiometric cells of 168 atoms, with no surface and no hydrogen of their own. A learned potential cooled each from a melt, at 10 K/ps from 1,900 to 700 K, at no pressure. r²SCAN relaxed the cells to zero pressure, though a cube keeps a shear stress of about 1 GPa, and aged them: it put a vacancy (neutral, and +2) or a proton at each O, or a hydride beside each metal atom, relaxed, undid that and relaxed again, and kept any form that was over 0.04 eV lower with no O–O or metal–metal bond. A wider search can still find lower ones. A sputtered or ALD film isn't made so, and its structure may differ.", "known_errors": "At 34 sites r²SCAN's search was repeated with twice the effort and another seed. Of their 50 lowest barriers, 37 stayed within 0.05 eV. The rest moved by a median of 24%, and three several-fold, mostly as the defect began in another form. At the full cutoff and with opposite finite differences, 12 hops' r²SCAN prefactors moved by 0.08 of a decade (root mean square; 20%), but the harmonic approximation itself wasn't tested. Converged again in cells eight times as large, in r²SCAN at the lower cutoff, 61 barriers moved by 0.10 eV (root mean square; 12% of their mean), and most where the defect rearranges the film widely. Nine more had saddles whose filled level lay over r²SCAN's conduction edge or within 0.3 eV of it, and at least four of those ionised. Even with their electrons kept at the defect, the nine fell by 25% on average (17% in HSE06 at those structures), and two by over 75%. At the same structures, 31 r²SCAN barriers differed in VASP by 0.05 eV (root mean square; 6%). Against the RPA at the same structures, 36 barriers of defects with H were on average 12% lower in r²SCAN, and 7 to 8% in HSE06 and DD-PBE0, while HISS's scattered by 12%. For 24 of bare vacancies, the root mean square difference was 5% in HSE06 and DD-PBE0, 10% in r²SCAN and 14% in HISS.", "lab_check": "We found no measured barrier or rate that is known to be this defect's, so these values are unchecked. Models of films' anneals and transistors' drift that were built on like calculations have missed their tests against measurements.", "cell": {"atoms": "In24 Ga24 Zn24 O96", "side_Å": 12.93, "film's_density_g/cm³": 5.84}, "site": "cell 1, site 98 (InGaZn), an O that was chosen at random, apart from its cell's others", "charges": [{"charge": "+1", "start": {"vacant_O_site_in_the_perfect_film": {"its_metals_(and_how_many_O_each_has)": "Ga at 1.89 Å (5 O), Zn at 1.95 Å (4 O), In at 2.12 Å (6 O)", "Bader_charge_e": -1.3, "electron's_potential_energy_over_the_mean_at_O_eV": -0.01}, "hydrogen_is": "H on metal", "hydrogen": [{"nearest_O_Å": 2.528, "its_metals": "Zn at 1.80 Å (3 O), Ga at 1.83 Å (4 O), In at 2.27 Å (5 O)", "Bader_charge_e": -0.49}]}, "search": "36 relaxations at neighbouring places, 21 NEBs and 32 saddles", "hops": [{"hop": "from H on metal to a hydroxyl", "saddles_on_the_way": 1, "H_moves_Å": [2.59], "film's_change": {"furthest_move": "O by 0.60 Å", "move_over_0.5_Å": "1 O", "bonds_broken": "1 Ga–O"}, "saddle": {"its_unstable_mode_moves_most": "H", "hydrogen": [{"nearest_O_Å": 1.372, "next_O_Å": 2.5, "between_those_O_Å": 2.85, "nearest_O's_metals": "Ga at 1.82 Å (4 O), Ga at 1.83 Å (4 O)", "its_metals": "Ga at 1.71 Å (3 O)", "Bader_charge_e": 0.06}], "atoms_within_3.5_Å_of_the_moving_H_xyz": "H 0.00 0.00 0.00; O 0.17 1.31 0.38; Ga -0.84 -0.93 -1.17; O 2.30 -0.54 0.81; Ga -0.87 1.45 1.87; Zn 0.99 -1.07 2.07; O -2.45 0.18 -1.15; Ga 0.98 2.45 -0.78; O -0.55 -0.23 -2.93; O -2.47 0.52 1.70; O 0.13 0.41 3.04; O 1.85 -1.56 -2.02; Zn 1.35 0.07 -2.94; O 2.03 1.65 -2.03; O -1.61 -2.61 -1.44; Ga 3.03 -1.41 -0.65", "imaginary_wavenumber_cm⁻¹": 1190}, "end": {"hydrogen_is": "a hydroxyl", "hydrogen": [{"nearest_O_Å": 1.018, "next_O_Å": 1.56, "between_those_O_Å": 2.57, "nearest_O's_metals": "Ga at 1.86 Å (4 O), Ga at 1.91 Å (4 O)", "Bader_charge_e": 0.64}], "trapped_electrons": {"of_the_highest_filled_level": "Ga with 3 O has 19% (and gains 0.65 e), Zn with 3 O has 17% (and gains 0.43 e), In with 5 O has 5% (and gains 0.18 e)", "closest_of_those_metals": "Ga–Zn at 2.91 Å, against 3.31 in the perfect film"}}, "end_over_the_start_eV": {"r²SCAN": 0.22, "HSE06": 0.14, "DD-PBE0": 0.17, "HISS": 0.31, "HSE06, relaxed": 0.14}, "barrier_eV": {"r²SCAN": 1.24, "HSE06": 1.27, "DD-PBE0": 1.29, "HISS": 1.38, "HSE06, relaxed": 1.26}, "barrier's_range_across_methods": {"eV": 0.14, "percent_of_their_mean": 11}, "zero-point_change_eV": -0.03, "rates": {"100 °C": {"prefactor_THz": 160.0, "log10_of_the_rate_per_second": {"r²SCAN": -2.5, "HSE06": -2.9, "DD-PBE0": -3.2, "HISS": -4.4, "HSE06, relaxed": -2.8}, "range_in_decades": 1.9, "H's_rate_over_D's": 2.9}, "250 °C": {"prefactor_THz": 79.0, "log10_of_the_rate_per_second": {"r²SCAN": 2.0, "HSE06": 1.7, "DD-PBE0": 1.5, "HISS": 0.6, "HSE06, relaxed": 1.8}, "range_in_decades": 1.4, "H's_rate_over_D's": 1.9}, "400 °C": {"prefactor_THz": 62.0, "log10_of_the_rate_per_second": {"r²SCAN": 4.5, "HSE06": 4.3, "DD-PBE0": 4.1, "HISS": 3.5, "HSE06, relaxed": 4.4}, "range_in_decades": 1.1, "H's_rate_over_D's": 1.6}}}, {"hop": "from H on metal to a hydroxyl", "saddles_on_the_way": 1, "H_moves_Å": [2.94], "film's_change": {"furthest_move": "Ga by 0.62 Å", "move_over_0.5_Å": "1 Ga", "bonds_broken": "1 In–O and 1 Ga–O", "bonds_made": "1 Zn–O"}, "saddle": {"its_unstable_mode_moves_most": "H", "hydrogen": [{"nearest_O_Å": 1.422, "next_O_Å": 2.66, "between_those_O_Å": 3.03, "nearest_O's_metals": "Ga at 1.84 Å (4 O), Zn at 2.16 Å (5 O), In at 2.26 Å (5 O)", "its_metals": "Ga at 1.65 Å (3 O), In at 2.28 Å (5 O)", "Bader_charge_e": -0.01}], "atoms_within_3.5_Å_of_the_moving_H_xyz": "H 0.00 0.00 0.00; O -0.98 -0.82 -0.62; Ga 0.25 1.63 0.08; In -0.61 -1.65 1.45; O -1.56 2.14 -0.26; O 1.33 -2.23 1.08; Zn -2.59 0.58 -0.96; O 0.61 2.24 -1.65; Ga -0.76 -1.79 -2.16; O -2.32 -0.49 1.82; O 2.85 0.33 -1.23; O 0.89 3.14 1.07; O 0.99 -2.45 -2.20", "imaginary_wavenumber_cm⁻¹": 1172}, "end": {"hydrogen_is": "a hydroxyl", "hydrogen": [{"nearest_O_Å": 0.99, "next_O_Å": 1.78, "between_those_O_Å": 2.73, "nearest_O's_metals": "Ga at 1.85 Å (4 O), Zn at 2.23 Å (5 O)", "Bader_charge_e": 0.6}], "trapped_electrons": {"of_the_highest_filled_level": "Ga with 3 O has 19% (and gains 0.72 e), Zn with 3 O has 14% (and gains 0.34 e), In with 4 O has 6% (and gains 0.22 e)", "closest_of_those_metals": "Ga–Zn at 2.68 Å, against 3.31 in the perfect film"}}, "end_over_the_start_eV": {"r²SCAN": 0.24, "HSE06": 0.15, "DD-PBE0": 0.16, "HISS": 0.28, "HSE06, relaxed": 0.14}, "barrier_eV": {"r²SCAN": 1.52, "HSE06": 1.53, "DD-PBE0": 1.54, "HISS": 1.57, "HSE06, relaxed": 1.54}, "barrier's_range_across_methods": {"eV": 0.05, "percent_of_their_mean": 3}, "zero-point_change_eV": 0.0, "rates": {"100 °C": {"prefactor_THz": 43.0, "log10_of_the_rate_per_second": {"r²SCAN": -6.9, "HSE06": -7.1, "DD-PBE0": -7.2, "HISS": -7.6, "HSE06, relaxed": -7.1}, "range_in_decades": 0.7, "H's_rate_over_D's": 2.6}, "250 °C": {"prefactor_THz": 27.0, "log10_of_the_rate_per_second": {"r²SCAN": -1.2, "HSE06": -1.3, "DD-PBE0": -1.4, "HISS": -1.7, "HSE06, relaxed": -1.3}, "range_in_decades": 0.5, "H's_rate_over_D's": 1.8}, "400 °C": {"prefactor_THz": 24.0, "log10_of_the_rate_per_second": {"r²SCAN": 2.0, "HSE06": 1.9, "DD-PBE0": 1.8, "HISS": 1.6, "HSE06, relaxed": 1.9}, "range_in_decades": 0.4, "H's_rate_over_D's": 1.6}}}, {"hop": "H moves among the metals", "saddles_on_the_way": 1, "H_moves_Å": [3.93], "film's_change": {"furthest_move": "O by 0.59 Å", "move_over_0.5_Å": "1 O"}, "saddle": {"its_unstable_mode_moves_most": "H", "hydrogen": [{"nearest_O_Å": 1.973, "its_metals": "In at 1.70 Å (4 O)", "Bader_charge_e": -0.25}], "atoms_within_3.5_Å_of_the_moving_H_xyz": "H 0.00 0.00 0.00; In -0.41 -0.58 1.54; O -0.70 1.24 -1.36; Ga -0.61 -0.30 -2.34; O 1.85 -0.85 1.45; Ga 0.17 2.74 -0.67; O -2.20 0.66 1.65; O 1.07 -1.13 -2.37; O -1.70 -1.71 -2.02; Zn -2.10 -2.46 -0.28; O -1.91 -2.06 1.64; O 2.68 1.62 -1.25; Ga 3.15 -1.17 0.28", "imaginary_wavenumber_cm⁻¹": 406}, "end": {"hydrogen_is": "H on metal", "hydrogen": [{"nearest_O_Å": 2.49, "its_metals": "In at 1.81 Å (5 O), Zn at 1.83 Å (4 O)", "Bader_charge_e": -0.41}]}, "end_over_the_start_eV": {"r²SCAN": 1.84, "HSE06": 1.86, "DD-PBE0": 1.88, "HISS": 1.96, "HSE06, relaxed": 1.86}, "barrier_eV": {"r²SCAN": 2.71, "HSE06": 2.66, "DD-PBE0": 2.66, "HISS": 2.68, "HSE06, relaxed": 2.65}, "barrier's_range_across_methods": {"eV": 0.05, "percent_of_their_mean": 2}, "zero-point_change_eV": 0.01, "rates": {"100 °C": {"prefactor_THz": 35.0, "log10_of_the_rate_per_second": {"r²SCAN": -23.0, "HSE06": -22.4, "DD-PBE0": -22.4, "HISS": -22.7, "HSE06, relaxed": -22.3}, "range_in_decades": 0.7, "H's_rate_over_D's": 1.3}, "250 °C": {"prefactor_THz": 42.0, "log10_of_the_rate_per_second": {"r²SCAN": -12.5, "HSE06": -12.0, "DD-PBE0": -12.0, "HISS": -12.2, "HSE06, relaxed": -11.9}, "range_in_decades": 0.5, "H's_rate_over_D's": 1.3}, "400 °C": {"prefactor_THz": 48.0, "log10_of_the_rate_per_second": {"r²SCAN": -6.6, "HSE06": -6.2, "DD-PBE0": -6.2, "HISS": -6.4, "HSE06, relaxed": -6.2}, "range_in_decades": 0.4, "H's_rate_over_D's": 1.3}}}]}], "note_on_the_runs": "A run of rough relaxations has up to four, with the time of all and the steps of the longest.", "run_times": ["rough r²SCAN relaxations of a search, in our DFT code, 9 runs (168 atoms): 239 to 382 s each on 8 vCPUs (AMD EPYC).", "rough r²SCAN bands, with their saddles and descents, in our DFT code, 21 runs (168 atoms): 381 to 1,974 s each on 8 vCPUs (AMD EPYC).", "r²SCAN saddle search and single point, in our DFT code, 3 runs (168 atoms): 295 to 309 s each on 8 vCPUs (AMD EPYC).", "single points in HSE06, DD-PBE0, HISS, with the search for lower states, in our DFT code, 6 runs (168 atoms): 39 to 72 s each on one H200.", "HSE06 saddle search and single point, in our DFT code, 3 runs (168 atoms): 27 to 45 s each on one H200.", "r²SCAN relaxation and single point, in our DFT code, 3 runs (168 atoms): 228 to 282 s each on 8 vCPUs (AMD EPYC).", "HSE06 relaxation and single point, in our DFT code, 3 runs (168 atoms): 22 to 33 s each on one H200.", "the whole cell's rough r²SCAN force constants, by finite differences, in our DFT code, 4 runs (168 atoms): 169 to 421 s each on one H200."]}